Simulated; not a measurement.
{"material": "amorphous Al₇₁Si₂₀Ti₉ oxide", "family": "silicate, aluminate and oxynitride glasses", "design": {"Al": 71, "Mg": 0, "Sr": 0, "La": 0, "Y": 0, "Sc": 0, "Ta": 0, "Ti": 9, "nitrogen": 0}, "nominal_atomic_percent": {"Al": 26.84, "Si": 7.56, "Ti": 3.4, "O": 62.19}, "method": "One small cell of this glass, which a learned potential quenched from the melt. r²SCAN in the DFT code relaxed the atoms without spin, in a cell whose volume the potential had set, and HSE06 was run on the result. A gap lies between a cell's highest filled and lowest empty levels at Γ, so tail and defect states count. The formation energy is from the elements' crystals and O₂ and N₂ molecules, with no correction. The quench is many orders of magnitude faster than any real melt's, and the glass has no hydrogen or pores, so a deposited film may be denser or lighter. This composition may crystallise or unmix when it is really melted.", "check_against_measurements": "None of these values has been checked against measurements.", "atoms_in_the_cell": {"Al": 22, "O": 51, "Si": 6, "Ti": 3}, "shows_crystalline_order": false, "formation_energy_ev_per_atom": -3.082, "r2scan_gap_ev": 3.171, "hse06_gap_ev": 4.545, "relaxation": {"converged": true, "steps": 9, "energy_change_ev": -0.104, "largest_force_left_ev_per_angstrom": 0.033}, "structure_from_the_learned_potential": {"cubic_cell_side_angstrom": 10.006, "positions_angstrom": {"Al": [[1.057, 3.918, 5.061], [1.593, 0.279, 0.771], [9.144, 3.769, 7.393], [1.848, 5.081, 0.201], [8.214, 3.711, 4.231], [0.065, 5.612, 2.435], [5.274, 2.414, 3.67], [9.97, 6.867, 7.084], [2.688, 8.562, 2.547], [6.815, 3.733, 9.426], [2.311, 9.141, 7.221], [3.225, 5.187, 3.025], [4.999, 9.814, 4.392], [3.009, 4.948, 7.692], [9.798, 8.248, 4.078], [3.581, 7.741, 9.624], [5.022, 7.432, 2.16], [7.514, 6.628, 4.012], [0.547, 1.246, 3.182], [7.87, 0.065, 4.635], [9.52, 7.642, 0.797], [1.779, 2.197, 8.375]], "O": [[4.537, 4.75, 6.88], [2.694, 8.794, 0.697], [7.985, 0.894, 6.16], [2.57, 1.529, 9.918], [5.235, 7.527, 0.356], [1.867, 0.197, 2.546], [3.861, 8.855, 8.15], [9.394, 8.295, 7.84], [2.349, 9.909, 5.681], [1.548, 2.247, 4.488], [6.012, 0.529, 7.9], [6.255, 6.559, 2.852], [5.193, 8.986, 5.896], [4.124, 1.382, 4.669], [4.412, 8.886, 3.034], [1.207, 0.157, 8.195], [5.18, 3.148, 9.57], [6.526, 3.387, 4.499], [9.565, 0.049, 4.003], [1.425, 5.116, 3.679], [6.757, 5.879, 5.418], [9.439, 5.42, 7.815], [8.476, 0.591, 8.745], [2.932, 6.202, 9.06], [0.134, 9.197, 0.224], [0.757, 6.376, 0.775], [9.491, 7.395, 2.546], [7.915, 7.594, 0.198], [8.6, 5.238, 3.434], [9.377, 3.696, 5.584], [4.726, 2.076, 2.027], [1.646, 7.986, 3.885], [0.157, 2.605, 8.082], [9.969, 6.902, 5.316], [2.323, 3.866, 8.93], [2.976, 4.333, 1.423], [3.374, 6.771, 2.166], [1.798, 7.476, 6.921], [6.262, 7.843, 8.086], [7.93, 3.084, 0.633], [4.225, 3.964, 3.855], [7.487, 2.923, 7.876], [0.227, 1.522, 1.314], [1.875, 4.924, 6.261], [7.948, 8.297, 4.476], [0.274, 4.149, 1.35], [3.694, 6.221, 4.689], [6.653, 5.452, 9.308], [6.417, 0.723, 3.882], [9.096, 2.605, 3.1], [2.739, 2.193, 6.871]], "Si": [[2.688, 1.449, 5.461], [5.41, 9.07, 7.473], [6.619, 7.029, 9.476], [7.48, 1.246, 7.631], [9.715, 9.599, 8.675], [9.289, 2.863, 1.428]], "Ti": [[1.988, 6.68, 5.187], [3.858, 2.783, 0.659], [5.228, 4.981, 5.249]]}}, "structure_relaxed_by_dft": {"cubic_cell_side_angstrom": 10.006, "positions_angstrom": {"Al": [[1.063, 3.924, 5.068], [1.586, 0.28, 0.778], [9.151, 3.774, 7.404], [1.904, 5.116, 0.167], [8.203, 3.716, 4.258], [0.041, 5.592, 2.427], [5.268, 2.469, 3.667], [9.924, 6.847, 7.059], [2.699, 8.556, 2.548], [6.794, 3.71, 9.436], [2.324, 9.127, 7.2], [3.215, 5.175, 2.994], [5.011, 9.836, 4.388], [3.041, 4.944, 7.678], [9.777, 8.221, 4.071], [3.616, 7.753, 9.632], [5.034, 7.423, 2.187], [7.49, 6.612, 4.037], [0.529, 1.233, 3.2], [7.863, 0.068, 4.625], [9.541, 7.628, 0.782], [1.784, 2.215, 8.37]], "O": [[4.575, 4.769, 6.879], [2.701, 8.793, 0.702], [7.977, 0.914, 6.144], [2.534, 1.526, 9.907], [5.259, 7.522, 0.378], [1.86, 0.185, 2.551], [3.876, 8.856, 8.14], [9.365, 8.284, 7.809], [2.417, 9.903, 5.666], [1.551, 2.244, 4.494], [6.032, 0.534, 7.908], [6.194, 6.489, 2.921], [5.253, 9.01, 5.892], [4.137, 1.41, 4.66], [4.415, 8.885, 3.045], [1.203, 0.135, 8.138], [5.149, 3.148, 9.548], [6.506, 3.433, 4.524], [9.577, 0.024, 4.028], [1.428, 5.125, 3.678], [6.769, 5.901, 5.483], [9.435, 5.415, 7.839], [8.492, 0.583, 8.722], [2.963, 6.222, 9.048], [0.15, 9.192, 0.191], [0.77, 6.35, 0.763], [9.492, 7.378, 2.528], [7.93, 7.557, 0.21], [8.572, 5.233, 3.437], [9.382, 3.712, 5.592], [4.705, 2.127, 2.025], [1.636, 7.969, 3.873], [0.163, 2.608, 8.076], [9.942, 6.889, 5.302], [2.326, 3.883, 8.913], [2.976, 4.33, 1.403], [3.382, 6.77, 2.163], [1.784, 7.478, 6.897], [6.286, 7.847, 8.097], [7.881, 3.049, 0.665], [4.224, 4.009, 3.856], [7.5, 2.92, 7.893], [0.208, 1.516, 1.358], [1.881, 4.932, 6.257], [7.926, 8.294, 4.447], [0.201, 4.129, 1.381], [3.7, 6.275, 4.72], [6.656, 5.436, 9.315], [6.42, 0.741, 3.859], [9.046, 2.57, 3.142], [2.744, 2.208, 6.865]], "Si": [[2.709, 1.46, 5.459], [5.438, 9.077, 7.476], [6.631, 7.016, 9.475], [7.492, 1.25, 7.624], [9.727, 9.581, 8.634], [9.239, 2.839, 1.468]], "Ti": [[2.002, 6.682, 5.175], [3.845, 2.77, 0.647], [5.244, 5.029, 5.254]]}}, "run_times": ["a learned potential's quench at 7 K/ps in LAMMPS, 4 melts to a run, 4 runs (402 atoms): 3,470 to 3,536 s each on 4 vCPUs (AMD EPYC).", "a learned potential's quench of 6 small cells in LAMMPS (82 atoms): 202 s on 4 vCPUs (AMD EPYC).", "r²SCAN relaxation, 6 runs (82 atoms): 18 to 73 s each on 16 vCPUs (AMD EPYC, Intel Xeon).", "r²SCAN single point, 6 runs (82 atoms): 6 to 11 s each on 16 vCPUs (AMD EPYC, Intel Xeon).", "HSE06 single point, 6 runs (82 atoms): 11 to 30 s each on 16 vCPUs (AMD EPYC, Intel Xeon)."]}